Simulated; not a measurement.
{"series": "Pairs of an interstitial Li with a defect on a site of Si in silicon, at the charge +1", "what_changes": "the partner", "about": "These values are gathered from the members' own records, and the series may have further members that aren't given here. A pair of members is compared in the methods that have both. The methods disagree on it if two put it in opposite orders, each by more than any stated margin, and it's otherwise too close to tell if one is within that margin. Signs are counted likewise. A percentage is null where the mean size is within the margin. Agreement between methods doesn't show that they're right.", "quantities": [{"quantity": "the relaxation volume with the Fermi level tied to the conduction band's edge, in Å³", "methods_and_checks": ["Plane-wave PAW DFT, from supercells' stresses, with each method on its own lattice. Against measurements, and as a share of their mean size, HSE06 missed the volumes of 12 dopants in Si, Ge, GaAs and diamond by 20% on average, the pressure shifts of 16 levels in Si, Ge, GaAs and InP by 19%, and the traceless dipoles of 6 defects in Si and diamond by 26%, with every clear sign right. Most of those levels' shifts are largely the band's own. No other host was checked, and so no oxide or nitride."], "members": [{"member": "Au on a site of Si", "HSE06": 7.0, "DD-r²SCAN": 6.9, "r²SCAN": 6.8}, {"member": "Pt on a site of Si", "HSE06": 0.7, "DD-r²SCAN": 1.2, "r²SCAN": 1.4}, {"member": "a vacancy of Si", "HSE06": 2.4, "DD-r²SCAN": 3.6, "r²SCAN": 3.0}], "agreement": {"margin": 0.7, "all methods": {"on_each_member's_sign": {"agree": 2, "disagree": 0, "too_close_to_tell": 1}, "on_each_pair's_order": {"agree": 3, "disagree": 0}}, "DD-r²SCAN against HSE06": {"on_each_member's_sign": {"agree": 2, "disagree": 0, "too_close_to_tell": 1}, "on_each_pair's_order": {"agree": 3, "disagree": 0}, "mean_difference": 0.533, "mean_absolute_difference_as_percent_of_the_mean_size": 17.8, "mean_absolute_difference_in_changes_between_members_as_percent_of_their_mean_size": 20.6}, "r²SCAN against HSE06": {"on_each_member's_sign": {"agree": 2, "disagree": 0, "too_close_to_tell": 1}, "on_each_pair's_order": {"agree": 3, "disagree": 0}, "mean_difference": 0.367, "mean_absolute_difference_as_percent_of_the_mean_size": 14.9, "mean_absolute_difference_in_changes_between_members_as_percent_of_their_mean_size": 14.3}}}]}